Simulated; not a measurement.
{"series": "Light impurities in CoSi₂, at Si vacancies", "what_changes": "the guest", "about": "These values are gathered from the members' own records, and the series may have further members that aren't given here. A pair of members is compared in the methods that have both. The methods disagree on it if two put it in opposite orders, each by more than any stated margin, and it's otherwise too close to tell if one is within that margin. Signs are counted likewise. A percentage is null where the mean size is within the margin. Agreement between methods doesn't show that they're right.", "quantities": [{"quantity": "the static solution energy from the guest's element, with the removed atom going to its own pure element, in eV", "methods_and_checks": ["Calculated in VASP, in an ideal crystal, at r²SCAN's structures, which began from learned potentials' searches. The other methods are single points. We found no sound measurement for this sort of guest and host, so these values are unchecked."], "members": [{"member": "H", "note": "The guest's element is taken as H₂ gas.", "r²SCAN": 2.33, "r²SCAN+rVV10": 2.39, "PBEsol": 2.44, "RPBE": 2.2}, {"member": "He", "note": "The guest's element is taken as He gas. The guest is hardly bound, or repelled, at the places tried near that vacancy, and one further off may bind it more.", "r²SCAN": 4.38, "r²SCAN+rVV10": 4.45, "PBEsol": 4.4, "RPBE": 4.05}, {"member": "B", "note": "The guest's element is taken as α-rhombohedral B. In the lowest interstitial at least one of the host's atoms has left its own site, which may take a high barrier. The values assume that such an atom stays near, though it may go off altogether and leave the guest with a vacancy. By the quicker settings, the guest in the undisturbed crystal lies about 1.7 eV higher, and would have a higher solution energy, a stronger binding to vacancies and perhaps a lower barrier, by up to that much. Its own record lists a doubt.", "r²SCAN": 1.81, "r²SCAN+rVV10": 1.83, "PBEsol": 1.93, "RPBE": 1.64}, {"member": "C", "note": "The guest's element is taken as diamond, which is not its standard state. In the lowest interstitial at least one of the host's atoms has left its own site, which may take a high barrier. The values assume that such an atom stays near, though it may go off altogether and leave the guest with a vacancy. By the quicker settings, the guest in the undisturbed crystal lies about 0.9 eV higher, and would have a higher solution energy, a stronger binding to vacancies and perhaps a lower barrier, by up to that much. Its own record lists a doubt.", "r²SCAN": 3.23, "r²SCAN+rVV10": 3.25, "PBEsol": 3.3, "RPBE": 3.0}, {"member": "O", "note": "The guest's element is taken as O₂ gas. In the lowest interstitial at least one of the host's atoms has left its own site, which may take a high barrier. The values assume that such an atom stays near, though it may go off altogether and leave the guest with a vacancy. Its own record lists a doubt.", "r²SCAN": 0.88, "r²SCAN+rVV10": 0.89, "PBEsol": 1.06, "RPBE": 0.94}, {"member": "F", "note": "The guest's element is taken as F₂ gas.", "r²SCAN": 0.47, "r²SCAN+rVV10": 0.5, "PBEsol": 0.84, "RPBE": 0.62}, {"member": "P", "note": "The guest's element is taken as P₂ gas, which is not its standard state.", "r²SCAN": -0.95, "r²SCAN+rVV10": -1.13, "PBEsol": -1.11, "RPBE": -0.55}, {"member": "S", "note": "The guest's element is taken as S₂ gas, which is not its standard state.", "r²SCAN": 0.27, "r²SCAN+rVV10": 0.09, "PBEsol": 0.02, "RPBE": 0.58}, {"member": "Ar", "note": "The guest's element is taken as Ar gas.", "r²SCAN": 7.78, "r²SCAN+rVV10": 7.68, "PBEsol": 7.35, "RPBE": 7.56}, {"member": "Br", "note": "The guest's element is taken as Br₂ gas, which is not its standard state.", "r²SCAN": 3.31, "r²SCAN+rVV10": 3.14, "PBEsol": 2.94, "RPBE": 3.36}, {"member": "I", "note": "The guest's element is taken as I₂ gas, which is not its standard state. In the lowest interstitial at least one of the host's atoms has left its own site, which may take a high barrier. The values assume that such an atom stays near, though it may go off altogether and leave the guest with a vacancy. Its own record lists a doubt.", "r²SCAN": 3.93, "r²SCAN+rVV10": 3.7, "PBEsol": 3.45, "RPBE": 3.99}], "agreement": {"margin": 0.03, "all methods": {"on_each_member's_sign": {"agree": 10, "disagree": 0, "too_close_to_tell": 1}, "on_each_pair's_order": {"agree": 54, "disagree": 1}}, "r²SCAN+rVV10 against r²SCAN": {"on_each_member's_sign": {"agree": 11, "disagree": 0}, "on_each_pair's_order": {"agree": 54, "disagree": 1}, "mean_difference": -0.0591, "mean_absolute_difference_as_percent_of_the_mean_size": 3.6, "mean_absolute_difference_in_changes_between_members_as_percent_of_their_mean_size": 4.7}, "PBEsol against r²SCAN": {"on_each_member's_sign": {"agree": 10, "disagree": 0, "too_close_to_tell": 1}, "on_each_pair's_order": {"agree": 54, "disagree": 1}, "mean_difference": -0.0745, "mean_absolute_difference_as_percent_of_the_mean_size": 8.7, "mean_absolute_difference_in_changes_between_members_as_percent_of_their_mean_size": 11.9}, "RPBE against r²SCAN": {"on_each_member's_sign": {"agree": 11, "disagree": 0}, "on_each_pair's_order": {"agree": 55, "disagree": 0}, "mean_difference": -0.00455, "mean_absolute_difference_as_percent_of_the_mean_size": 7.2, "mean_absolute_difference_in_changes_between_members_as_percent_of_their_mean_size": 9.9}}}, {"quantity": "the static binding energy of an interstitial guest to the vacancy, positive where they attract, in eV", "methods_and_checks": ["Calculated in VASP, in an ideal crystal, at r²SCAN's structures, which began from learned potentials' searches. The other methods are single points. We found no sound measurement for this sort of guest and host, so these values are unchecked."], "members": [{"member": "H", "r²SCAN": 0.92, "r²SCAN+rVV10": 0.93, "PBEsol": 0.81, "RPBE": 0.77}, {"member": "He", "note": "The guest is hardly bound, or repelled, at the places tried near that vacancy, and one further off may bind it more.", "r²SCAN": 0.01, "r²SCAN+rVV10": 0.0, "PBEsol": -0.02, "RPBE": 0.02}, {"member": "B", "note": "In the lowest interstitial at least one of the host's atoms has left its own site, which may take a high barrier. The values assume that such an atom stays near, though it may go off altogether and leave the guest with a vacancy. By the quicker settings, the guest in the undisturbed crystal lies about 1.7 eV higher, and would have a higher solution energy, a stronger binding to vacancies and perhaps a lower barrier, by up to that much. Its own record lists a doubt.", "r²SCAN": 1.31, "r²SCAN+rVV10": 1.31, "PBEsol": 1.35, "RPBE": 1.23}, {"member": "C", "note": "In the lowest interstitial at least one of the host's atoms has left its own site, which may take a high barrier. The values assume that such an atom stays near, though it may go off altogether and leave the guest with a vacancy. By the quicker settings, the guest in the undisturbed crystal lies about 0.9 eV higher, and would have a higher solution energy, a stronger binding to vacancies and perhaps a lower barrier, by up to that much. Its own record lists a doubt.", "r²SCAN": 1.44, "r²SCAN+rVV10": 1.45, "PBEsol": 1.51, "RPBE": 1.33}, {"member": "O", "note": "In the lowest interstitial at least one of the host's atoms has left its own site, which may take a high barrier. The values assume that such an atom stays near, though it may go off altogether and leave the guest with a vacancy. Its own record lists a doubt.", "r²SCAN": 0.42, "r²SCAN+rVV10": 0.42, "PBEsol": 0.52, "RPBE": 0.48}, {"member": "F", "r²SCAN": 1.14, "r²SCAN+rVV10": 1.15, "PBEsol": 1.17, "RPBE": 1.11}, {"member": "P", "r²SCAN": 3.51, "r²SCAN+rVV10": 3.58, "PBEsol": 3.5, "RPBE": 2.96}, {"member": "S", "r²SCAN": 3.23, "r²SCAN+rVV10": 3.31, "PBEsol": 3.23, "RPBE": 2.71}, {"member": "Ar", "r²SCAN": 2.14, "r²SCAN+rVV10": 2.2, "PBEsol": 2.38, "RPBE": 2.0}, {"member": "Br", "r²SCAN": 3.2, "r²SCAN+rVV10": 3.25, "PBEsol": 3.26, "RPBE": 2.84}, {"member": "I", "note": "In the lowest interstitial at least one of the host's atoms has left its own site, which may take a high barrier. The values assume that such an atom stays near, though it may go off altogether and leave the guest with a vacancy. Its own record lists a doubt.", "r²SCAN": 4.22, "r²SCAN+rVV10": 4.3, "PBEsol": 4.17, "RPBE": 3.57}], "agreement": {"margin": 0.03, "all methods": {"on_each_member's_sign": {"agree": 10, "disagree": 0, "too_close_to_tell": 1}, "on_each_pair's_order": {"agree": 54, "disagree": 1}}, "r²SCAN+rVV10 against r²SCAN": {"on_each_member's_sign": {"agree": 10, "disagree": 0, "too_close_to_tell": 1}, "on_each_pair's_order": {"agree": 54, "disagree": 0, "too_close_to_tell": 1}, "mean_difference": 0.0327, "mean_absolute_difference_as_percent_of_the_mean_size": 1.8, "mean_absolute_difference_in_changes_between_members_as_percent_of_their_mean_size": 2.5}, "PBEsol against r²SCAN": {"on_each_member's_sign": {"agree": 10, "disagree": 0, "too_close_to_tell": 1}, "on_each_pair's_order": {"agree": 54, "disagree": 0, "too_close_to_tell": 1}, "mean_difference": 0.0309, "mean_absolute_difference_as_percent_of_the_mean_size": 3.4, "mean_absolute_difference_in_changes_between_members_as_percent_of_their_mean_size": 6.2}, "RPBE against r²SCAN": {"on_each_member's_sign": {"agree": 10, "disagree": 0, "too_close_to_tell": 1}, "on_each_pair's_order": {"agree": 54, "disagree": 0, "too_close_to_tell": 1}, "mean_difference": -0.229, "mean_absolute_difference_as_percent_of_the_mean_size": 12.3, "mean_absolute_difference_in_changes_between_members_as_percent_of_their_mean_size": 17.4}}}]}